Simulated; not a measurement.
{"formula": "Ca3Mg12Rh4", "space_group": "P6_3/mmc", "property": "Bader charges", "method": {"name": "r²SCAN, with Bader's analysis of the density", "program": "our DFT code", "known_error": "In our tests on over 100 crystals, our DFT code's and VASP's mean charges of an element differed by 0.01 e in the median, and by about 0.3 e at most, in perchlorates, where our DFT code's match a calculation with all the electrons."}, "notes": ["Sites are numbered by element in the order of the structure's list, and are given only where an element's atoms differ by 0.05 e or more.", "A Bader charge is not an oxidation state: in a salt it's usually smaller, and in an alloy it also counts how the atoms share the space.", "Our own script averages the atoms' charges, and gives any maximum of the density on a bond between two like atoms of a non-metal or metalloid to those atoms.", "Electrons between the atoms, as in an electride, count as an atom's unless the density has a maximum there."], "structure": {"cell": {"a": 9.505, "c": 10.087}, "sites": [["Ca", "6h", 0.1985, 0.397, 0.25], ["Mg", "2b", 0, 0, 0.25], ["Mg", "4f", "1/3", "2/3", 0.0001], ["Mg", "6h", 0.5552, 0.1104, 0.25], ["Mg", "12k", 0.1595, 0.319, 0.5694], ["Rh", "2a", 0, 0, 0], ["Rh", "6g", 0.5, 0, 0]], "relaxed_in": "r²SCAN", "starting_structure": "a guess, made by putting other elements into another crystal's structure, and relaxing or resizing it with learned potentials"}, "values": {"mean_charges_e": {"Ca": 1.3, "Mg": 1.22, "Rh": -4.62}, "charges_of_unlike_sites_e": {"Mg1": 1.16, "Mg2": 1.25, "Mg3": 1.03, "Mg4": 1.31, "Rh1": -4.91, "Rh2": -4.53}, "mean_basin_volumes_Å3": {"Ca": 15.9, "Mg": 9.9, "Rh": 57.0}}, "ground_state": {"method": "r²SCAN", "program": "our DFT code", "energy_above_hull_meV_per_atom": 8, "magnetic_order": "none"}, "run_times": {"this_property": ["Our DFT code, r²SCAN single point with Bader charges (38 atoms, 135 k-points): 50 s on 16 vCPUs (Intel Xeon)."]}}